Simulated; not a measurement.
{"material": "amorphous Si₄₅Ta₄₃Y₁₂ oxide", "family": "silicate, aluminate and oxynitride glasses", "design": {"Al": 0, "Mg": 0, "Sr": 0, "La": 0, "Y": 12, "Sc": 0, "Ta": 43, "Ti": 0, "nitrogen": 0}, "nominal_atomic_percent": {"Si": 14.26, "Ta": 13.63, "Y": 3.8, "O": 68.3}, "method": "One small cell of this glass, which a learned potential quenched from the melt. r²SCAN in the DFT code relaxed the atoms without spin, in a cell whose volume the potential had set, and HSE06 was run on the result. A gap lies between a cell's highest filled and lowest empty levels at Γ, so tail and defect states count. The formation energy is from the elements' crystals and O₂ and N₂ molecules, with no correction. The quench is many orders of magnitude faster than any real melt's, and the glass has no hydrogen or pores, so a deposited film may be denser or lighter. This composition may crystallise or unmix when it is really melted.", "check_against_measurements": "None of these values has been checked against measurements.", "atoms_in_the_cell": {"O": 54, "Si": 11, "Ta": 11, "Y": 3}, "shows_crystalline_order": false, "formation_energy_ev_per_atom": -3.033, "r2scan_gap_ev": 4.167, "hse06_gap_ev": 5.291, "relaxation": {"converged": true, "steps": 10, "energy_change_ev": -0.303, "largest_force_left_ev_per_angstrom": 0.047}, "structure_from_the_learned_potential": {"cubic_cell_side_angstrom": 10.591, "positions_angstrom": {"O": [[2.076, 0.905, 2.086], [9.725, 5.515, 1.932], [9.769, 4.979, 5.654], [5.887, 5.837, 8.248], [6.357, 0.76, 9.522], [3.064, 8.519, 5.958], [8.953, 7.501, 5.279], [6.504, 7.271, 3.761], [6.101, 1.832, 2.31], [2.438, 3.709, 10.119], [0.874, 1.875, 4.548], [0.648, 1.886, 0.18], [0.787, 7.0, 10.362], [9.853, 0.729, 2.18], [3.762, 6.335, 4.707], [4.868, 5.572, 1.428], [10.037, 6.93, 7.531], [2.331, 0.877, 6.5], [8.549, 2.493, 5.497], [8.226, 5.176, 8.799], [5.045, 0.653, 7.451], [6.591, 10.09, 3.633], [8.268, 4.191, 3.639], [10.313, 1.136, 6.762], [4.631, 10.239, 1.838], [8.981, 10.391, 4.859], [3.802, 3.204, 7.923], [1.3, 3.293, 6.82], [2.8, 5.859, 7.82], [6.749, 8.82, 6.121], [7.766, 0.534, 7.072], [4.908, 8.687, 8.119], [0.965, 6.852, 5.398], [0.336, 4.666, 8.981], [5.348, 3.181, 10.459], [7.202, 10.273, 1.16], [7.308, 4.778, 6.175], [3.517, 1.14, 9.771], [7.212, 4.671, 1.31], [3.571, 3.003, 1.833], [8.908, 0.881, 10.268], [8.813, 6.999, 0.043], [7.557, 9.266, 9.202], [1.462, 9.24, 8.984], [3.762, 7.91, 2.81], [0.322, 9.087, 0.936], [1.069, 7.208, 2.816], [9.181, 3.026, 1.325], [1.392, 9.492, 4.036], [5.477, 7.974, 0.786], [8.889, 8.278, 2.795], [6.574, 3.2, 8.064], [2.908, 8.644, 0.454], [5.44, 4.435, 3.565]], "Si": [[6.123, 0.193, 2.256], [6.999, 4.733, 7.784], [8.625, 4.342, 2.071], [8.881, 0.977, 6.015], [4.207, 8.717, 1.403], [1.414, 8.564, 10.413], [1.094, 1.81, 6.202], [7.576, 10.556, 10.227], [9.778, 1.631, 0.806], [8.472, 4.082, 5.235], [10.065, 6.556, 5.927]], "Ta": [[5.139, 2.186, 8.804], [2.167, 4.212, 8.272], [2.535, 2.068, 0.487], [6.421, 9.864, 7.686], [0.771, 0.484, 3.287], [5.382, 3.551, 1.779], [7.819, 8.784, 4.396], [10.147, 7.419, 1.721], [9.896, 6.17, 9.217], [5.039, 6.271, 3.24], [2.26, 7.762, 4.377]], "Y": [[3.051, 10.009, 7.768], [6.556, 6.389, 10.481], [4.423, 6.916, 6.889]]}}, "structure_relaxed_by_dft": {"cubic_cell_side_angstrom": 10.591, "positions_angstrom": {"O": [[2.184, 1.009, 2.13], [9.739, 5.522, 1.95], [9.796, 4.945, 5.675], [5.843, 5.824, 8.196], [6.357, 0.75, 9.538], [3.053, 8.485, 5.902], [8.949, 7.462, 5.269], [6.469, 7.216, 3.856], [6.079, 1.769, 2.288], [2.453, 3.824, 10.145], [0.807, 1.922, 4.548], [0.696, 1.865, 0.173], [0.82, 6.999, 10.163], [9.998, 0.691, 2.193], [3.703, 6.282, 4.672], [4.938, 5.554, 1.448], [10.048, 6.904, 7.53], [2.326, 0.906, 6.413], [8.531, 2.496, 5.531], [8.184, 5.219, 8.787], [4.995, 0.682, 7.532], [6.544, 10.004, 3.612], [8.288, 4.181, 3.651], [10.31, 1.13, 6.771], [4.626, 10.176, 1.783], [8.879, 10.371, 4.955], [3.797, 3.257, 7.991], [1.311, 3.298, 6.835], [2.742, 5.87, 7.776], [6.775, 8.874, 6.168], [7.724, 0.565, 7.128], [4.891, 8.695, 8.037], [0.963, 6.865, 5.393], [0.293, 4.589, 9.001], [5.386, 3.208, 10.473], [7.221, 10.232, 1.182], [7.314, 4.802, 6.159], [3.507, 1.254, 9.834], [7.252, 4.61, 1.324], [3.615, 3.09, 1.861], [8.925, 0.883, 10.309], [8.815, 6.973, 0.059], [7.578, 9.288, 9.22], [1.473, 9.32, 8.956], [3.79, 7.85, 2.766], [0.246, 9.016, 0.845], [1.033, 7.231, 2.796], [9.247, 2.993, 1.397], [1.495, 9.501, 3.989], [5.441, 7.962, 0.639], [8.857, 8.312, 2.813], [6.57, 3.22, 8.042], [2.847, 8.646, 0.458], [5.457, 4.393, 3.599]], "Si": [[6.095, 0.129, 2.24], [6.994, 4.758, 7.759], [8.669, 4.335, 2.085], [8.85, 0.996, 6.079], [4.188, 8.658, 1.344], [1.383, 8.563, 10.338], [1.074, 1.826, 6.189], [7.592, 10.562, 10.259], [9.835, 1.606, 0.837], [8.48, 4.079, 5.242], [10.069, 6.529, 5.924]], "Ta": [[5.155, 2.241, 8.824], [2.138, 4.229, 8.274], [2.551, 2.206, 0.497], [6.387, 9.922, 7.781], [0.91, 0.527, 3.298], [5.433, 3.534, 1.826], [7.765, 8.801, 4.506], [10.061, 7.452, 1.739], [9.919, 6.133, 9.213], [5.043, 6.22, 3.262], [2.252, 7.721, 4.314]], "Y": [[3.021, 9.997, 7.659], [6.57, 6.33, 10.478], [4.398, 6.91, 6.846]]}}, "run_times": ["a learned potential's quench at 7 K/ps in LAMMPS, 4 melts to a run, 4 runs (400 to 401 atoms): 2,789 to 3,239 s each on 4 vCPUs (AMD EPYC, Intel Xeon).", "a learned potential's quench of 6 small cells in LAMMPS (79 atoms): 164 s on 4 vCPUs (AMD EPYC).", "r²SCAN relaxation, 6 runs (79 to 82 atoms): 40 to 211 s each on 16 vCPUs (AMD EPYC, Intel Xeon).", "r²SCAN single point, 6 runs (79 to 82 atoms): 8 to 11 s each on 16 vCPUs (Intel Xeon).", "HSE06 single point, 6 runs (79 to 82 atoms): 23 to 41 s each on 16 vCPUs (Intel Xeon)."]}